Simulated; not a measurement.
{"series": "On bare β-Ga₂O₃(010), a reagent hands one F to one Ga atom, while the rest of it bonds to an O atom", "what_changes": "the reagent", "about": "These values are gathered from the members' own records, and the series may have further members that aren't given here. A pair of members is compared in the methods that have both. The methods disagree on it if two put it in opposite orders, each by more than any stated margin, and it's otherwise too close to tell if one is within that margin. Signs are counted likewise. A percentage is null where the mean size is within the margin. Agreement between methods doesn't show that they're right.", "quantities": [{"quantity": "the barrier from the lowest earlier minimum on the surface to the saddle, in eV", "methods_and_checks": ["A model of a step in thermal atomic layer etching. Materials and reagents are varied systematically, so this pair needn't be a known or workable etch. A star marks what is bound to the surface. Each gas is the one written molecule, though some would condense or form dimers, as those of Al and Ga do strongly. Plane-wave PAW DFT on slabs in the DFT code, with no zero-point terms. A learned potential proposed the structures, r²SCAN+rVV10 converged them, and any other method is a single point on those. This sort of step hasn't been checked against measurements on surfaces. RPBE has no dispersion term, so can put a state that dispersion binds, as it does a large adsorbed molecule, far too high. The methods' agreement is therefore also counted without it. A search with twice the effort and another seed led DFT to a highest saddle or a product over 0.1 eV lower in 8 of 28 repeated cases (by up to 1.19 eV), and to another sort of outcome in 3. On bare oxides alone, it found a lower one in 4 of 7. Products in which the halogen has also taken the site of one of the surface's O weren't sought, so the series leave out the few that turned up. "], "members": [{"member": "BF₃", "note": "O* + BF₃ → O–BF₂* + F*. B goes to a bridging O of the same Ga atom. The B–O bond forms before the path's start. Any barrier on the way into that adduct is unknown. It's on the prepared surface, which can rebuild to a lower form.", "r²SCAN+rVV10": 0.2, "HSE06-D3(BJ)": 0.23, "rev-vdW-DF2": 0.18, "RPBE": 0.14, "ωB97M-V": 0.2}, {"member": "COF₂", "note": "O* + COF₂ → O–COF* + F*. C goes to a bridging O of the same Ga atom. It's on the prepared surface, which can rebuild to a lower form. A path with no barrier was found."}, {"member": "MoF₆", "note": "O* + MoF₆ → O–MoF₅* + F*. Mo goes to a bridging O of the same Ga atom. The Mo–O bond is already made at the path's start, and its forming may have a barrier. Other bonds have also changed by the path's end. Another bond has changed by its saddle, so its barrier may be partly another reaction's. It's on the prepared surface, which can rebuild to a lower form. Its own record lists a doubt.", "r²SCAN+rVV10": 0.34, "HSE06-D3(BJ)": 0.4, "rev-vdW-DF2": 0.3, "RPBE": 0.43}, {"member": "NbF₅", "note": "O* + NbF₅ → O–NbF₄* + F*. Nb goes to a bridging O of the same Ga atom. The Nb–O bond is already made at the path's start, and its forming may have a barrier. It's on the prepared surface, which can rebuild to a lower form. Its path's highest saddle is another motion's."}, {"member": "SF₄", "note": "O* + SF₄ → O–SF₃* + F*. S goes to a bridging O that isn't bonded to that Ga atom. It's on the prepared surface, which can rebuild to a lower form. A path with no barrier was found."}, {"member": "SiF₄", "note": "O* + SiF₄ → O–SiF₃* + F*. Si goes to a bridging O of the same Ga atom. The Si–O bond is already made at the path's start, so its saddle is only a later part's, and an earlier one may lie higher. It's on the prepared surface, which can rebuild to a lower form. Its own record lists a doubt. In the adsorbed complex, from which the barrier counts, the gas is bonded to Ga105, Ga108, O118 and O119 and not to the reacting site. In r²SCAN+rVV10 0.13 eV of that value (45%) is its move from there to the path's start.", "r²SCAN+rVV10": 0.29, "HSE06-D3(BJ)": 0.31, "rev-vdW-DF2": 0.22, "RPBE": 0.12, "ωB97M-V": 0.27}, {"member": "TiF₄", "note": "O* + TiF₄ → O–TiF₃* + F*. Ti goes to a bridging O of the same Ga atom. The Ti–O bond is already made at the path's start, and its forming may have a barrier. It's on the prepared surface, which can rebuild to a lower form. Its path's highest saddle is another motion's."}], "agreement": {"margin": 0.03, "all methods but RPBE": {"on_each_member's_sign": {"agree": 3, "disagree": 0}, "on_each_pair's_order": {"agree": 3, "disagree": 0}}, "all methods": {"on_each_member's_sign": {"agree": 3, "disagree": 0}, "on_each_pair's_order": {"agree": 2, "disagree": 0, "too_close_to_tell": 1}}, "HSE06-D3(BJ) against r²SCAN+rVV10": {"on_each_member's_sign": {"agree": 3, "disagree": 0}, "on_each_pair's_order": {"agree": 3, "disagree": 0}, "mean_difference": 0.0367, "mean_absolute_difference_as_percent_of_the_mean_size": 13.3, "mean_absolute_difference_in_changes_between_members_as_percent_of_their_mean_size": 28.6}, "rev-vdW-DF2 against r²SCAN+rVV10": {"on_each_member's_sign": {"agree": 3, "disagree": 0}, "on_each_pair's_order": {"agree": 3, "disagree": 0}, "mean_difference": -0.0433, "mean_absolute_difference_as_percent_of_the_mean_size": 15.7, "mean_absolute_difference_in_changes_between_members_as_percent_of_their_mean_size": 35.7}, "ωB97M-V against r²SCAN+rVV10": {"on_each_member's_sign": {"agree": 2, "disagree": 0}, "on_each_pair's_order": {"agree": 1, "disagree": 0}, "mean_difference": -0.01, "mean_absolute_difference_as_percent_of_the_mean_size": 4.1, "mean_absolute_difference_in_changes_between_members_as_percent_of_their_mean_size": 22.2}, "RPBE against r²SCAN+rVV10": {"on_each_member's_sign": {"agree": 3, "disagree": 0}, "on_each_pair's_order": {"agree": 2, "disagree": 0, "too_close_to_tell": 1}, "mean_difference": -0.0467, "mean_absolute_difference_as_percent_of_the_mean_size": 38.6, "mean_absolute_difference_in_changes_between_members_as_percent_of_their_mean_size": 185.7}}}, {"quantity": "the largest rise on the whole way from the reactants to the products, any desorption included, in eV", "methods_and_checks": ["A model of a step in thermal atomic layer etching. Materials and reagents are varied systematically, so this pair needn't be a known or workable etch. A star marks what is bound to the surface. Each gas is the one written molecule, though some would condense or form dimers, as those of Al and Ga do strongly. Plane-wave PAW DFT on slabs in the DFT code, with no zero-point terms. A learned potential proposed the structures, r²SCAN+rVV10 converged them, and any other method is a single point on those. This sort of step hasn't been checked against measurements on surfaces. RPBE has no dispersion term, so can put a state that dispersion binds, as it does a large adsorbed molecule, far too high. The methods' agreement is therefore also counted without it. A search with twice the effort and another seed led DFT to a highest saddle or a product over 0.1 eV lower in 8 of 28 repeated cases (by up to 1.19 eV), and to another sort of outcome in 3. On bare oxides alone, it found a lower one in 4 of 7. Products in which the halogen has also taken the site of one of the surface's O weren't sought, so the series leave out the few that turned up. "], "members": [{"member": "BF₃", "note": "O* + BF₃ → O–BF₂* + F*. B goes to a bridging O of the same Ga atom. The B–O bond forms before the path's start. Any barrier on the way into that adduct is unknown. It's on the prepared surface, which can rebuild to a lower form.", "r²SCAN+rVV10": 0.2, "HSE06-D3(BJ)": 0.23, "rev-vdW-DF2": 0.18, "RPBE": 0.14, "ωB97M-V": 0.2}, {"member": "COF₂", "note": "O* + COF₂ → O–COF* + F*. C goes to a bridging O of the same Ga atom. It's on the prepared surface, which can rebuild to a lower form. A path with no barrier was found. The rise from the adsorbed complex is unknown."}, {"member": "MoF₆", "note": "O* + MoF₆ → O–MoF₅* + F*. Mo goes to a bridging O of the same Ga atom. The Mo–O bond is already made at the path's start, and its forming may have a barrier. Other bonds have also changed by the path's end. Another bond has changed by its saddle, so its barrier may be partly another reaction's. It's on the prepared surface, which can rebuild to a lower form. Its own record lists a doubt.", "r²SCAN+rVV10": 0.34, "HSE06-D3(BJ)": 0.4, "rev-vdW-DF2": 0.3, "RPBE": 0.43}, {"member": "NbF₅", "note": "O* + NbF₅ → O–NbF₄* + F*. Nb goes to a bridging O of the same Ga atom. The Nb–O bond is already made at the path's start, and its forming may have a barrier. It's on the prepared surface, which can rebuild to a lower form. Its path's highest saddle is another motion's."}, {"member": "SF₄", "note": "O* + SF₄ → O–SF₃* + F*. S goes to a bridging O that isn't bonded to that Ga atom. It's on the prepared surface, which can rebuild to a lower form. No saddle was found on its path. Its own record lists a doubt.", "r²SCAN+rVV10": 0.0}, {"member": "SiF₄", "note": "O* + SiF₄ → O–SiF₃* + F*. Si goes to a bridging O of the same Ga atom. The Si–O bond is already made at the path's start, so its saddle is only a later part's, and an earlier one may lie higher. It's on the prepared surface, which can rebuild to a lower form. Its own record lists a doubt. In the adsorbed complex, from which the barrier counts, the gas is bonded to Ga105, Ga108, O118 and O119 and not to the reacting site. In r²SCAN+rVV10 0.13 eV of that value (45%) is its move from there to the path's start.", "r²SCAN+rVV10": 0.29, "HSE06-D3(BJ)": 0.31, "rev-vdW-DF2": 0.22, "RPBE": 0.12, "ωB97M-V": 0.27}, {"member": "TiF₄", "note": "O* + TiF₄ → O–TiF₃* + F*. Ti goes to a bridging O of the same Ga atom. The Ti–O bond is already made at the path's start, and its forming may have a barrier. It's on the prepared surface, which can rebuild to a lower form. Its path's highest saddle is another motion's."}], "agreement": {"margin": 0.03, "all methods but RPBE": {"on_each_member's_sign": {"agree": 3, "disagree": 0}, "on_each_pair's_order": {"agree": 3, "disagree": 0}}, "all methods": {"on_each_member's_sign": {"agree": 3, "disagree": 0}, "on_each_pair's_order": {"agree": 2, "disagree": 0, "too_close_to_tell": 1}}, "HSE06-D3(BJ) against r²SCAN+rVV10": {"on_each_member's_sign": {"agree": 3, "disagree": 0}, "on_each_pair's_order": {"agree": 3, "disagree": 0}, "mean_difference": 0.0367, "mean_absolute_difference_as_percent_of_the_mean_size": 13.3, "mean_absolute_difference_in_changes_between_members_as_percent_of_their_mean_size": 28.6}, "rev-vdW-DF2 against r²SCAN+rVV10": {"on_each_member's_sign": {"agree": 3, "disagree": 0}, "on_each_pair's_order": {"agree": 3, "disagree": 0}, "mean_difference": -0.0433, "mean_absolute_difference_as_percent_of_the_mean_size": 15.7, "mean_absolute_difference_in_changes_between_members_as_percent_of_their_mean_size": 35.7}, "ωB97M-V against r²SCAN+rVV10": {"on_each_member's_sign": {"agree": 2, "disagree": 0}, "on_each_pair's_order": {"agree": 1, "disagree": 0}, "mean_difference": -0.01, "mean_absolute_difference_as_percent_of_the_mean_size": 4.1, "mean_absolute_difference_in_changes_between_members_as_percent_of_their_mean_size": 22.2}, "RPBE against r²SCAN+rVV10": {"on_each_member's_sign": {"agree": 3, "disagree": 0}, "on_each_pair's_order": {"agree": 2, "disagree": 0, "too_close_to_tell": 1}, "mean_difference": -0.0467, "mean_absolute_difference_as_percent_of_the_mean_size": 38.6, "mean_absolute_difference_in_changes_between_members_as_percent_of_their_mean_size": 185.7}}}, {"quantity": "the saddle's energy from the gas, in eV", "methods_and_checks": ["A model of a step in thermal atomic layer etching. Materials and reagents are varied systematically, so this pair needn't be a known or workable etch. A star marks what is bound to the surface. Each gas is the one written molecule, though some would condense or form dimers, as those of Al and Ga do strongly. Plane-wave PAW DFT on slabs in the DFT code, with no zero-point terms. A learned potential proposed the structures, r²SCAN+rVV10 converged them, and any other method is a single point on those. This sort of step hasn't been checked against measurements on surfaces. RPBE has no dispersion term, so can put a state that dispersion binds, as it does a large adsorbed molecule, far too high. The methods' agreement is therefore also counted without it. A search with twice the effort and another seed led DFT to a highest saddle or a product over 0.1 eV lower in 8 of 28 repeated cases (by up to 1.19 eV), and to another sort of outcome in 3. On bare oxides alone, it found a lower one in 4 of 7. Products in which the halogen has also taken the site of one of the surface's O weren't sought, so the series leave out the few that turned up. "], "members": [{"member": "BF₃", "note": "O* + BF₃ → O–BF₂* + F*. B goes to a bridging O of the same Ga atom. The B–O bond forms before the path's start. Any barrier on the way into that adduct is unknown. It's on the prepared surface, which can rebuild to a lower form.", "r²SCAN+rVV10": -2.34, "HSE06-D3(BJ)": -2.16, "rev-vdW-DF2": -1.88, "RPBE": -1.13, "ωB97M-V": -2.33}, {"member": "COF₂", "note": "O* + COF₂ → O–COF* + F*. C goes to a bridging O of the same Ga atom. It's on the prepared surface, which can rebuild to a lower form. A path with no barrier was found."}, {"member": "MoF₆", "note": "O* + MoF₆ → O–MoF₅* + F*. Mo goes to a bridging O of the same Ga atom. The Mo–O bond is already made at the path's start, and its forming may have a barrier. Other bonds have also changed by the path's end. Another bond has changed by its saddle, so its barrier may be partly another reaction's. It's on the prepared surface, which can rebuild to a lower form. Its own record lists a doubt.", "r²SCAN+rVV10": -2.76, "HSE06-D3(BJ)": -2.56, "rev-vdW-DF2": -2.02, "RPBE": -0.7}, {"member": "NbF₅", "note": "O* + NbF₅ → O–NbF₄* + F*. Nb goes to a bridging O of the same Ga atom. The Nb–O bond is already made at the path's start, and its forming may have a barrier. It's on the prepared surface, which can rebuild to a lower form. Its path's highest saddle is another motion's."}, {"member": "SF₄", "note": "O* + SF₄ → O–SF₃* + F*. S goes to a bridging O that isn't bonded to that Ga atom. It's on the prepared surface, which can rebuild to a lower form. A path with no barrier was found."}, {"member": "SiF₄", "note": "O* + SiF₄ → O–SiF₃* + F*. Si goes to a bridging O of the same Ga atom. The Si–O bond is already made at the path's start, so its saddle is only a later part's, and an earlier one may lie higher. It's on the prepared surface, which can rebuild to a lower form. Its own record lists a doubt.", "r²SCAN+rVV10": -1.97, "HSE06-D3(BJ)": -1.84, "rev-vdW-DF2": -1.46, "RPBE": -0.44, "ωB97M-V": -1.98}, {"member": "TiF₄", "note": "O* + TiF₄ → O–TiF₃* + F*. Ti goes to a bridging O of the same Ga atom. The Ti–O bond is already made at the path's start, and its forming may have a barrier. It's on the prepared surface, which can rebuild to a lower form. Its path's highest saddle is another motion's."}], "agreement": {"margin": 0.03, "all methods but RPBE": {"on_each_member's_sign": {"agree": 3, "disagree": 0}, "on_each_pair's_order": {"agree": 3, "disagree": 0}}, "all methods": {"on_each_member's_sign": {"agree": 3, "disagree": 0}, "on_each_pair's_order": {"agree": 2, "disagree": 1}}, "HSE06-D3(BJ) against r²SCAN+rVV10": {"on_each_member's_sign": {"agree": 3, "disagree": 0}, "on_each_pair's_order": {"agree": 3, "disagree": 0}, "mean_difference": 0.17, "mean_absolute_difference_as_percent_of_the_mean_size": 7.2, "mean_absolute_difference_in_changes_between_members_as_percent_of_their_mean_size": 8.9}, "rev-vdW-DF2 against r²SCAN+rVV10": {"on_each_member's_sign": {"agree": 3, "disagree": 0}, "on_each_pair's_order": {"agree": 3, "disagree": 0}, "mean_difference": 0.57, "mean_absolute_difference_as_percent_of_the_mean_size": 24.2, "mean_absolute_difference_in_changes_between_members_as_percent_of_their_mean_size": 35.4}, "ωB97M-V against r²SCAN+rVV10": {"on_each_member's_sign": {"agree": 2, "disagree": 0}, "on_each_pair's_order": {"agree": 1, "disagree": 0}, "mean_difference": 0.0, "mean_absolute_difference_as_percent_of_the_mean_size": 0.5, "mean_absolute_difference_in_changes_between_members_as_percent_of_their_mean_size": 5.4}, "RPBE against r²SCAN+rVV10": {"on_each_member's_sign": {"agree": 3, "disagree": 0}, "on_each_pair's_order": {"agree": 2, "disagree": 1}, "mean_difference": 1.6, "mean_absolute_difference_as_percent_of_the_mean_size": 67.9, "mean_absolute_difference_in_changes_between_members_as_percent_of_their_mean_size": 107.6}}}, {"quantity": "the adsorption energy, in eV", "methods_and_checks": ["A model of a step in thermal atomic layer etching. Materials and reagents are varied systematically, so this pair needn't be a known or workable etch. A star marks what is bound to the surface. Each gas is the one written molecule, though some would condense or form dimers, as those of Al and Ga do strongly. Plane-wave PAW DFT on slabs in the DFT code, with no zero-point terms. A learned potential proposed the structures, r²SCAN+rVV10 converged them, and any other method is a single point on those. This sort of step hasn't been checked against measurements on surfaces. RPBE has no dispersion term, so can put a state that dispersion binds, as it does a large adsorbed molecule, far too high. The methods' agreement is therefore also counted without it. A search with twice the effort and another seed led DFT to a highest saddle or a product over 0.1 eV lower in 8 of 28 repeated cases (by up to 1.19 eV), and to another sort of outcome in 3. On bare oxides alone, it found a lower one in 4 of 7. Products in which the halogen has also taken the site of one of the surface's O weren't sought, so the series leave out the few that turned up. "], "members": [{"member": "BF₃", "note": "O* + BF₃ → O–BF₂* + F*. The gas is bound as an adduct, by its B to the surface's O. It's on the prepared surface, which can rebuild to a lower form.", "r²SCAN+rVV10": -2.54, "HSE06-D3(BJ)": -2.38, "rev-vdW-DF2": -2.06, "RPBE": -1.26, "ωB97M-V": -2.53}, {"member": "COF₂", "note": "O* + COF₂ → O–COF* + F*. It's on the prepared surface, which can rebuild to a lower form.", "r²SCAN+rVV10": -0.9, "HSE06-D3(BJ)": -0.71, "rev-vdW-DF2": -0.62, "RPBE": 0.02, "ωB97M-V": -0.85}, {"member": "MoF₆", "note": "O* + MoF₆ → O–MoF₅* + F*. The gas is bound as an adduct, by its Mo to the surface's O. It has pulled an O from its site. It's on the prepared surface, which can rebuild to a lower form. Its own record lists a doubt.", "r²SCAN+rVV10": -3.11, "HSE06-D3(BJ)": -2.97, "rev-vdW-DF2": -2.33, "RPBE": -1.12}, {"member": "NbF₅", "note": "O* + NbF₅ → O–NbF₄* + F*. The gas is bound as an adduct, by its Nb to the surface's O. A ligand has all but passed to the surface. It's on the prepared surface, which can rebuild to a lower form. Its own record lists a doubt.", "r²SCAN+rVV10": -3.67, "HSE06-D3(BJ)": -3.48, "rev-vdW-DF2": -2.87, "RPBE": -1.5, "ωB97M-V": -3.6}, {"member": "SiF₄", "note": "O* + SiF₄ → O–SiF₃* + F*. The gas is bound as an adduct, by its Si to the surface's O. It's on the prepared surface, which can rebuild to a lower form. Its own record lists a doubt.", "r²SCAN+rVV10": -2.26, "HSE06-D3(BJ)": -2.15, "rev-vdW-DF2": -1.68, "RPBE": -0.57, "ωB97M-V": -2.25}, {"member": "TiF₄", "note": "O* + TiF₄ → O–TiF₃* + F*. The gas is bound as an adduct, by its Ti to the surface's O. A ligand has all but passed to the surface. It's on the prepared surface, which can rebuild to a lower form. Its own record lists a doubt.", "r²SCAN+rVV10": -3.16, "HSE06-D3(BJ)": -2.99, "rev-vdW-DF2": -2.46, "RPBE": -1.31, "ωB97M-V": -3.09}], "agreement": {"margin": 0.03, "all methods but RPBE": {"on_each_member's_sign": {"agree": 6, "disagree": 0}, "on_each_pair's_order": {"agree": 14, "disagree": 0, "too_close_to_tell": 1}}, "all methods": {"on_each_member's_sign": {"agree": 5, "disagree": 0, "too_close_to_tell": 1}, "on_each_pair's_order": {"agree": 13, "disagree": 1, "too_close_to_tell": 1}}, "HSE06-D3(BJ) against r²SCAN+rVV10": {"on_each_member's_sign": {"agree": 6, "disagree": 0}, "on_each_pair's_order": {"agree": 14, "disagree": 0, "too_close_to_tell": 1}, "mean_difference": 0.16, "mean_absolute_difference_as_percent_of_the_mean_size": 6.1, "mean_absolute_difference_in_changes_between_members_as_percent_of_their_mean_size": 3.3}, "rev-vdW-DF2 against r²SCAN+rVV10": {"on_each_member's_sign": {"agree": 6, "disagree": 0}, "on_each_pair's_order": {"agree": 15, "disagree": 0}, "mean_difference": 0.603, "mean_absolute_difference_as_percent_of_the_mean_size": 23.1, "mean_absolute_difference_in_changes_between_members_as_percent_of_their_mean_size": 21.1}, "ωB97M-V against r²SCAN+rVV10": {"on_each_member's_sign": {"agree": 5, "disagree": 0}, "on_each_pair's_order": {"agree": 10, "disagree": 0}, "mean_difference": 0.042, "mean_absolute_difference_as_percent_of_the_mean_size": 1.7, "mean_absolute_difference_in_changes_between_members_as_percent_of_their_mean_size": 2.8}, "RPBE against r²SCAN+rVV10": {"on_each_member's_sign": {"agree": 5, "disagree": 0, "too_close_to_tell": 1}, "on_each_pair's_order": {"agree": 14, "disagree": 1}, "mean_difference": 1.65, "mean_absolute_difference_as_percent_of_the_mean_size": 63.3, "mean_absolute_difference_in_changes_between_members_as_percent_of_their_mean_size": 49.9}}}, {"quantity": "the reaction energy, in eV", "methods_and_checks": ["A model of a step in thermal atomic layer etching. Materials and reagents are varied systematically, so this pair needn't be a known or workable etch. A star marks what is bound to the surface. Each gas is the one written molecule, though some would condense or form dimers, as those of Al and Ga do strongly. Plane-wave PAW DFT on slabs in the DFT code, with no zero-point terms. A learned potential proposed the structures, r²SCAN+rVV10 converged them, and any other method is a single point on those. This sort of step hasn't been checked against measurements on surfaces. RPBE has no dispersion term, so can put a state that dispersion binds, as it does a large adsorbed molecule, far too high. The methods' agreement is therefore also counted without it. A search with twice the effort and another seed led DFT to a highest saddle or a product over 0.1 eV lower in 8 of 28 repeated cases (by up to 1.19 eV), and to another sort of outcome in 3. On bare oxides alone, it found a lower one in 4 of 7. Products in which the halogen has also taken the site of one of the surface's O weren't sought, so the series leave out the few that turned up. "], "members": [{"member": "BF₃", "note": "O* + BF₃ → O–BF₂* + F*. It's on the prepared surface, which can rebuild to a lower form.", "r²SCAN+rVV10": -2.81, "HSE06-D3(BJ)": -2.69, "rev-vdW-DF2": -2.45, "RPBE": -1.78, "ωB97M-V": -2.84}, {"member": "COF₂", "note": "O* + COF₂ → O–COF* + F*. It's on the prepared surface, which can rebuild to a lower form.", "r²SCAN+rVV10": -3.65, "HSE06-D3(BJ)": -3.57, "rev-vdW-DF2": -3.15, "RPBE": -2.58, "ωB97M-V": -3.65}, {"member": "MoF₆", "note": "O* + MoF₆ → O–MoF₅* + F*. It's on the prepared surface, which can rebuild to a lower form. In its lowest product the halogen has also taken the site of an O, so its value isn't this step's alone."}, {"member": "NbF₅", "note": "O* + NbF₅ → O–NbF₄* + F*. In its product 3 of the slab's own bonds to O have also parted. It's on the prepared surface, which can rebuild to a lower form. It's to the lowest product that was found, and not the path's own. Its own record lists a doubt.", "r²SCAN+rVV10": -4.76, "HSE06-D3(BJ)": -4.75, "rev-vdW-DF2": -4.01, "RPBE": -3.01, "ωB97M-V": -4.8}, {"member": "SF₄", "note": "No reliable value was found."}, {"member": "SiF₄", "note": "O* + SiF₄ → O–SiF₃* + F*. It's on the prepared surface, which can rebuild to a lower form. It's to the lowest product that was found, and not the path's own. Its own record lists a doubt.", "r²SCAN+rVV10": -2.64, "HSE06-D3(BJ)": -2.6, "rev-vdW-DF2": -2.15, "RPBE": -1.48, "ωB97M-V": -2.66}, {"member": "TiF₄", "note": "O* + TiF₄ → O–TiF₃* + F*. In its product 2 of the slab's own bonds to O have also parted. It's on the prepared surface, which can rebuild to a lower form. It's to the lowest product that was found, and not the path's own. Its own record lists a doubt.", "r²SCAN+rVV10": -3.97, "HSE06-D3(BJ)": -3.9, "rev-vdW-DF2": -3.23, "RPBE": -2.25, "ωB97M-V": -3.94}], "agreement": {"margin": 0.03, "all methods but RPBE": {"on_each_member's_sign": {"agree": 5, "disagree": 0}, "on_each_pair's_order": {"agree": 10, "disagree": 0}}, "all methods": {"on_each_member's_sign": {"agree": 5, "disagree": 0}, "on_each_pair's_order": {"agree": 9, "disagree": 1}}, "HSE06-D3(BJ) against r²SCAN+rVV10": {"on_each_member's_sign": {"agree": 5, "disagree": 0}, "on_each_pair's_order": {"agree": 10, "disagree": 0}, "mean_difference": 0.064, "mean_absolute_difference_as_percent_of_the_mean_size": 1.8, "mean_absolute_difference_in_changes_between_members_as_percent_of_their_mean_size": 4.8}, "rev-vdW-DF2 against r²SCAN+rVV10": {"on_each_member's_sign": {"agree": 5, "disagree": 0}, "on_each_pair's_order": {"agree": 10, "disagree": 0}, "mean_difference": 0.568, "mean_absolute_difference_as_percent_of_the_mean_size": 15.9, "mean_absolute_difference_in_changes_between_members_as_percent_of_their_mean_size": 19.1}, "ωB97M-V against r²SCAN+rVV10": {"on_each_member's_sign": {"agree": 5, "disagree": 0}, "on_each_pair's_order": {"agree": 10, "disagree": 0}, "mean_difference": -0.012, "mean_absolute_difference_as_percent_of_the_mean_size": 0.7, "mean_absolute_difference_in_changes_between_members_as_percent_of_their_mean_size": 3.1}, "RPBE against r²SCAN+rVV10": {"on_each_member's_sign": {"agree": 5, "disagree": 0}, "on_each_pair's_order": {"agree": 9, "disagree": 1}, "mean_difference": 1.35, "mean_absolute_difference_as_percent_of_the_mean_size": 37.7, "mean_absolute_difference_in_changes_between_members_as_percent_of_their_mean_size": 38.7}}}]}